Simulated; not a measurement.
{"formula": "La20Fe8C12Te7", "space_group": "Fm-3m", "property": "magnetic ground state among collinear orders", "method": {"name": "r²SCAN", "program": "dft", "known_error": "On metals of V to Ni other than oxides and halides in our tests, it told rightly whether a magnet has a net moment or is an antiferromagnet in 82 of 96, made strong magnets' net moments 14% too large on average, and gave moments to 13 of 22 that have no magnetic order. Its competing phases and elements may have used any of our builds. Put on one zero, their energies agreed within 0.13 meV per atom in nine of ten, but about one magnetic run in fifty ended in another state."}, "notes": ["The moments are spins alone, and a site's is that within a sphere whose radius is about 0.4 of its atom's shortest bond.", "The values with spin–orbit coupling rest on a further run, with no atom moved and the spins started along c. All the others leave it out.", "Plain r²SCAN's moments in the antiferromagnetic metals that we tested were about right where the measured ones are large, but 1 to 2 μB too high where those are about 2 μB or less. Plain r²SCAN also gives moments, small or large, to many metals that have no magnetic order."], "caution": "Some of these results are doubtful; see the notes after them.", "values": {"magnetic_order": "antiferromagnetic", "kind_of_order_is_decided_in_this_method": true, "net_moment_μB_per_formula_unit": 0.0, "site_moments_μB": {"Fe": [2.27, -2.27], "C": [0.06, -0.06]}, "with_spin_orbit": {"sizes_of_spin_moments_μB": {"Fe": 2.27}}, "without_it_on_the_same_k_points": {"sizes_of_spin_moments_μB": {"Fe": 2.27}}, "list_of_orders": [{"order": "the ground state's order (spins opposed in none of the Fe–Fe pairs at 2.61 Å and all at 6.41 Å)", "energy_meV_per_magnetic_atom": -37}, {"order": "spins opposed in none of the Fe–Fe pairs at 2.61 Å and 2/3 at 6.41 Å", "energy_meV_per_magnetic_atom": -26}, {"order": "spins opposed in 2/3 of the Fe–Fe pairs at 2.61 Å and 2/3 at 6.41 Å", "energy_meV_per_magnetic_atom": -12.6}, {"order": "spins opposed in 2/3 of the Fe–Fe pairs at 2.61 Å and all at 6.41 Å", "energy_meV_per_magnetic_atom": -9.4}, {"order": "parallel spins", "energy_meV_per_magnetic_atom": 0}]}, "structure": {"cell": {"a": 16.506}, "sites": [["La", "32f", 0.3619, 0.3619, 0.3619], ["La", "48h", 0, 0.1716, 0.1716], ["Fe", "32f", 0.1942, 0.1942, 0.1942], ["C", "48g", 0.105, 0.25, 0.25], ["Te", "4a", 0, 0, 0], ["Te", "24e", 0.287, 0, 0]], "relaxed_in": "r²SCAN", "starting_structure": "a guess, made by putting other elements into another crystal's structure, and relaxing or resizing it with learned potentials"}, "ground_state": {"method": "r²SCAN", "program": "dft", "energy_above_hull_meV_per_atom": 0}, "notes_on_the_results": {"notes": ["By their coarse meshes of k-points, the list's energies can be several meV off.", "Spins are parallel out to 2.61 Å, and opposed in all of the Fe–Fe pairs at 6.41 Å and in all at 6.92 Å. The spins form (111) layers 1.6 to 3.7 Å apart, two up and two down.", "This is the lowest state found from 33 collinear starts. The list's distances and energies, per Fe, are from rougher runs with fewer k-points, on one structure close to the final one. With the two compared states relaxed and with the full k-points, this state lies 23 meV per Fe below parallel spins. The list leaves out further states.", "Parallel spins end 68 meV per Fe lower from a later start than from their first one, which may come from another structure, other moments or another filling of the orbitals."]}}